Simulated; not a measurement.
{"series": "Ideal strengths of delafossite PtCoO2", "what_changes": "the load", "about": "These values are gathered from the members' own records, and the series may have further members that aren't given here. A pair of members is compared in the methods that have both. The methods disagree on it if two put it in opposite orders, each by more than any stated margin, and it's otherwise too close to tell if one is within that margin. Signs are counted likewise. A percentage is null where the mean size is within the margin. Agreement between methods doesn't show that they're right.", "quantities": [{"quantity": "the peak stress, in GPa", "methods_and_checks": [{"for": ["tension along [0 0 0 1]", "tension along [1 0 -1 0]", "tension along [2 -1 -1 0]"], "about": "The ideal strength is the first peak of the true stress against the engineering strain, along a path that keeps the cell's periodicity and the symmetry that the load leaves. It is an upper bound for a crystal with no defects, and real ones usually fail far below it. Each functional followed its own path in VASP 6.6.1 (a patched build). On the cases calculated so far, the main method missed its check against published measurements, most of them taken from abstracts or at second hand: the limit in tension should be at least the strength of the best whiskers, nanowires and sheets, and was 2.4 times that at the median of 31 axes. But it was over 10% below in 5, mostly fcc metals along [1 1 0], whose measurements are themselves doubtful. Over all, the order was right in 84% of the pairs whose measurements differ by over 30%."}, {"for": ["shear on (0 0 0 1) along [-1 2 -1 0]", "shear on (0 0 0 1) along [0 -1 1 0]", "shear on (0 0 0 1) along [0 1 -1 0]"], "about": "The ideal strength is the first peak of the true stress against the engineering strain, along a path that keeps the cell's periodicity and the symmetry that the load leaves. It is an upper bound for a crystal with no defects, and real ones usually fail far below it. Each functional followed its own path in VASP 6.6.1 (a patched build). On the cases calculated so far, the main method missed its check against published measurements, most of them taken from abstracts or at second hand: a crystal's lowest limit in shear differed from the stress at an indenter's first pop-in by 38% (1.9 GPa) at the median of 22 crystals, and was the higher in 12, and the order was right in 83% of the pairs whose measurements differ by over 30%."}], "members": [{"member": "tension along [0 0 0 1]", "note": "In r²SCAN the path becomes unstable at about 10.8% strain and 42.7 GPa, which is 97% of its highest stress, by a soft phonon at q = (0, 0, 1.5). Beyond that the crystal would leave this path. It may fail there, or turn into a less symmetric form that carries more, which wasn't followed. At the highest stress, r²SCAN has a state with moments of up to 0.15 μB that is 1.1 meV an atom lower. On the same structure its stress is about 43.6 GPa, against 44.2 without spin.", "r2SCAN": 44.2, "PBEsol": 38.3, "RPBE": 30.2}, {"member": "tension along [1 0 -1 0]", "r2SCAN": 37.7, "PBEsol": 32.4, "RPBE": 25.3}, {"member": "tension along [2 -1 -1 0]", "note": "At the highest stress, r²SCAN has a state with moments of up to 2.09 μB that is 69.8 meV an atom lower. On the same structure its stress is about 21.3 GPa, against 42.1 without spin.", "r2SCAN": 42.1, "PBEsol": 34.9, "RPBE": 28.2}, {"member": "shear on (0 0 0 1) along [-1 2 -1 0]", "note": "RPBE gave no result. Its run crashed, or ran out of time or memory. At the highest stress, r²SCAN has a state with moments of up to 0.12 μB that is 1.2 meV an atom lower. On the same structure its stress is about 35.2 GPa, against 35.2 without spin.", "r2SCAN": 35.2, "PBEsol": 30.9}, {"member": "shear on (0 0 0 1) along [0 -1 1 0]", "note": "At the highest stress, r²SCAN has a state with moments of up to 0.11 μB that is 0.9 meV an atom lower. On the same structure its stress is about 35.4 GPa, against 35.5 without spin.", "r2SCAN": 35.5, "PBEsol": 32.0, "RPBE": 27.8}, {"member": "shear on (0 0 0 1) along [0 1 -1 0]", "r2SCAN": 33.4, "PBEsol": 29.4, "RPBE": 26.0}], "agreement": {"margin": 0.2, "all methods": {"on_each_member's_sign": {"agree": 6, "disagree": 0}, "on_each_pair's_order": {"agree": 13, "disagree": 2}}, "PBEsol against r2SCAN": {"on_each_member's_sign": {"agree": 6, "disagree": 0}, "on_each_pair's_order": {"agree": 15, "disagree": 0}, "mean_difference": -5.03, "mean_absolute_difference_as_percent_of_the_mean_size": 13.2, "mean_absolute_difference_in_changes_between_members_as_percent_of_their_mean_size": 32.8}, "RPBE against r2SCAN": {"on_each_member's_sign": {"agree": 5, "disagree": 0}, "on_each_pair's_order": {"agree": 8, "disagree": 2}, "mean_difference": -11.1, "mean_absolute_difference_as_percent_of_the_mean_size": 28.7, "mean_absolute_difference_in_changes_between_members_as_percent_of_their_mean_size": 68.8}}}, {"quantity": "the strain at the peak, in per cent", "methods_and_checks": [{"for": ["tension along [0 0 0 1]", "tension along [1 0 -1 0]", "tension along [2 -1 -1 0]"], "about": "The ideal strength is the first peak of the true stress against the engineering strain, along a path that keeps the cell's periodicity and the symmetry that the load leaves. It is an upper bound for a crystal with no defects, and real ones usually fail far below it. Each functional followed its own path in VASP 6.6.1 (a patched build). On the cases calculated so far, the main method missed its check against published measurements, most of them taken from abstracts or at second hand: the limit in tension should be at least the strength of the best whiskers, nanowires and sheets, and was 2.4 times that at the median of 31 axes. But it was over 10% below in 5, mostly fcc metals along [1 1 0], whose measurements are themselves doubtful. Over all, the order was right in 84% of the pairs whose measurements differ by over 30%."}, {"for": ["shear on (0 0 0 1) along [-1 2 -1 0]", "shear on (0 0 0 1) along [0 -1 1 0]", "shear on (0 0 0 1) along [0 1 -1 0]"], "about": "The ideal strength is the first peak of the true stress against the engineering strain, along a path that keeps the cell's periodicity and the symmetry that the load leaves. It is an upper bound for a crystal with no defects, and real ones usually fail far below it. Each functional followed its own path in VASP 6.6.1 (a patched build). On the cases calculated so far, the main method missed its check against published measurements, most of them taken from abstracts or at second hand: a crystal's lowest limit in shear differed from the stress at an indenter's first pop-in by 38% (1.9 GPa) at the median of 22 crystals, and was the higher in 12, and the order was right in 83% of the pairs whose measurements differ by over 30%."}], "members": [{"member": "tension along [0 0 0 1]", "note": "In r²SCAN the path becomes unstable at about 10.8% strain and 42.7 GPa, which is 97% of its highest stress, by a soft phonon at q = (0, 0, 1.5). Beyond that the crystal would leave this path. It may fail there, or turn into a less symmetric form that carries more, which wasn't followed. At the highest stress, r²SCAN has a state with moments of up to 0.15 μB that is 1.1 meV an atom lower. On the same structure its stress is about 43.6 GPa, against 44.2 without spin.", "r2SCAN": 12.5, "PBEsol": 12.5, "RPBE": 11.4}, {"member": "tension along [1 0 -1 0]", "r2SCAN": 20.0, "PBEsol": 17.5, "RPBE": 17.5}, {"member": "tension along [2 -1 -1 0]", "note": "At the highest stress, r²SCAN has a state with moments of up to 2.09 μB that is 69.8 meV an atom lower. On the same structure its stress is about 21.3 GPa, against 42.1 without spin.", "r2SCAN": 30.0, "PBEsol": 25.0, "RPBE": 25.0}, {"member": "shear on (0 0 0 1) along [-1 2 -1 0]", "note": "RPBE gave no result. Its run crashed, or ran out of time or memory. At the highest stress, r²SCAN has a state with moments of up to 0.12 μB that is 1.2 meV an atom lower. On the same structure its stress is about 35.2 GPa, against 35.2 without spin.", "r2SCAN": 36.3, "PBEsol": 35.0}, {"member": "shear on (0 0 0 1) along [0 -1 1 0]", "note": "At the highest stress, r²SCAN has a state with moments of up to 0.11 μB that is 0.9 meV an atom lower. On the same structure its stress is about 35.4 GPa, against 35.5 without spin.", "r2SCAN": 35.0, "PBEsol": 35.0, "RPBE": 35.0}, {"member": "shear on (0 0 0 1) along [0 1 -1 0]", "r2SCAN": 36.8, "PBEsol": 35.0, "RPBE": 35.0}], "agreement": {"margin": 2.0, "all methods": {"on_each_member's_sign": {"agree": 6, "disagree": 0}, "on_each_pair's_order": {"agree": 12, "disagree": 0, "too_close_to_tell": 3}}, "PBEsol against r2SCAN": {"on_each_member's_sign": {"agree": 6, "disagree": 0}, "on_each_pair's_order": {"agree": 12, "disagree": 0, "too_close_to_tell": 3}, "mean_difference": -1.77, "mean_absolute_difference_as_percent_of_the_mean_size": 6.2, "mean_absolute_difference_in_changes_between_members_as_percent_of_their_mean_size": 18.8}, "RPBE against r2SCAN": {"on_each_member's_sign": {"agree": 5, "disagree": 0}, "on_each_pair's_order": {"agree": 9, "disagree": 0, "too_close_to_tell": 1}, "mean_difference": -2.08, "mean_absolute_difference_as_percent_of_the_mean_size": 7.7, "mean_absolute_difference_in_changes_between_members_as_percent_of_their_mean_size": 17.9}}}]}